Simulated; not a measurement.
{"formula": "YAs3O9", "space_group": "Cc", "property": "band gap", "method": {"name": "HSE06, without phonons or spin–orbit coupling, but for the values that name the coupling", "program": "dft"}, "notes": ["HSE06's band edges were sought on its k-mesh, at points where the ground state's bands lie at or near their edges, and where its own levels pointed to a narrower gap. So a place that symmetry doesn't fix is usually taken from those bands, and is only rough.", "Coordinates of k are in the reciprocal axes of the conventional cell."], "structure": {"cell": {"a": 14.724, "b": 6.96, "c": 10.48, "beta": 128.08}, "sites": [["Y", "4a", 0, 0.2298, 0], ["As", "4a", 0.1464, 0.4187, 0.8317], ["As", "4a", 0.2606, 0.0714, 0.7826], ["As", "4a", 0.3542, 0.3905, 0.6691], ["O", "4a", 0.0558, 0.3177, 0.8525], ["O", "4a", 0.0982, 0.4853, 0.1577], ["O", "4a", 0.1304, 0.0138, 0.6216], ["O", "4a", 0.2212, 0.4001, 0.4761], ["O", "4a", 0.2581, 0.2569, 0.8939], ["O", "4a", 0.3413, 0.1626, 0.7252], ["O", "4a", 0.3435, 0.0946, 0.4151], ["O", "4a", 0.3607, 0.4456, 0.287], ["O", "4a", 0.463, 0.3802, 0.6642]], "relaxed_in": "r²SCAN", "starting_structure": "a guess, made by putting other elements into another crystal's structure, and relaxing or resizing it with learned potentials"}, "values": {"band_gap_eV": 5.46, "gap_type": "indirect", "valence_top_at": "near k = (0.53, 0, −0.63)", "conduction_bottom_at": "Γ", "least_direct_gap_eV": 5.56, "least_direct_gap_at": "Γ", "band_gap_with_spin_orbit_eV": 5.46}, "ground_state": {"method": "r²SCAN", "program": "dft", "energy_above_hull_meV_per_atom": 46, "band_gap_eV": 4.22, "magnetic_order": "none"}, "notes_on_the_results": {"notes": ["Spin–orbit coupling doesn't change the gap in r²SCAN on this structure, and so is taken not to change HSE06's."], "on_the_method": {"known_error": "In our tests on crystals other than halides to which it gave 4 to 6 eV, HSE06 missed 14 measured band gaps by 0.4 eV on average, nearly always too narrow, and 28 edges of absorption by as much, either way."}}, "run_times": {"this_property": ["HSE06 single point with band energies (26 atoms, 16 k-points, bands at 4 k-points): 69 s on 16 vCPUs (AMD EPYC).", "r²SCAN+SOC single point with band energies (26 atoms, 24 k-points, with a search for the band edges over many further k-points): 1.8 min on 16 vCPUs (AMD EPYC).", "Together these used 46 vCPU-minutes.", "Of these, the runs added for a study of the band edges with spin–orbit coupling (methods run: r²SCAN+SOC) used 28 vCPU-minutes.", "A calculation may also rest on runs that weren't added for it."]}}